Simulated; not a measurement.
{"formula": "VO(AsO4)", "space_group": "Cc", "property": "Bader charges", "method": {"name": "r²SCAN, with Bader's analysis of the density", "program": "our DFT code", "known_error": "In our tests on over 100 crystals, our DFT code's and VASP's mean charges of an element differed by 0.01 e in the median, and by about 0.3 e at most, in perchlorates, where our DFT code's match a calculation with all the electrons."}, "notes": ["Sites are numbered by element in the order of the structure's list, and are given only where an element's atoms differ by 0.05 e or more.", "A Bader charge is not an oxidation state: in a salt it's usually smaller, and in an alloy it also counts how the atoms share the space.", "Our own script averages the atoms' charges, and gives any maximum of the density on a bond between two like atoms of a non-metal or metalloid to those atoms.", "The remaining notes are on the crystal's structure and ground state.", "In our tests on thirteen oxides of pentavalent V, the gap in r²SCAN was from 13% narrower than the measured one to 30% wider, and more often wider."], "structure": {"cell": {"a": 7.491, "b": 7.059, "c": 7.4, "beta": 116.59}, "sites": [["V", "4a", 0, 0.2318, 0], ["As", "4a", 0.2071, 0.3694, 0.708], ["O", "4a", 0.0412, 0.4932, 0.0185], ["O", "4a", 0.0826, 0.2264, 0.7922], ["O", "4a", 0.1914, 0.1666, 0.1931], ["O", "4a", 0.3158, 0.2264, 0.6053], ["O", "4a", 0.3799, 0.4949, 0.9005]], "relaxed_in": "r²SCAN", "starting_structure": "a guess, made by putting other elements into another crystal's structure, and relaxing or resizing it with learned potentials"}, "values": {"mean_charges_e": {"V": 2.36, "As": 2.9, "O": -1.05}, "charges_of_unlike_sites_e": {"O1": -1.12, "O2": -1.14, "O3": -0.72, "O4": -1.13, "O5": -1.15}, "mean_basin_volumes_Å3": {"V": 6.6, "As": 7.5, "O": 14.7}}, "ground_state": {"method": "r²SCAN", "program": "our DFT code", "energy_above_hull_meV_per_atom": 0, "magnetic_order": "none"}, "run_times": {"this_property": ["Our DFT code, r²SCAN single point with Bader charges (14 atoms, 243 k-points): 11 s on 16 vCPUs (AMD EPYC)."]}}